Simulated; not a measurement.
{"title": "Ordered monolayers of R–COOH (R = 1H,1H,2H,2H-perfluorodecyl) on bare W(110)", "method": "Plane-wave PAW DFT in VASP 6.6.1, at 0 K with no vibrations. rev-vdW-DF2 relaxed the structures, and r²SCAN+rVV10, optB88-vdW and BEEF-vdW are single points on those. The three vdW-DFs use VASP's recommended PAW datasets at 500 eV, and r²SCAN+rVV10 harder ones at 600 eV. The single points have real-space projectors, a dipole correction and on a metal a finer mesh of k-points than the relaxations. Smearing is Gaussian, of 0.15 eV on a metal and otherwise 0.03, and energies are extrapolated to none. At each density, rigid molecules with extended chains were packed from random starts, the learned potential PET-MAD-S with D3 relaxed and varied the best of those, and DFT relaxed the lowest few. The free molecule is the lowest of up to four conformers, with its chain extended. A second search on the potential began from the lowest arrangements of the heads and their protons that it had found with ethyl tails.", "known_errors": "This kind of calculation missed our marks against measured monolayers, each of which was compared at its measured density, or else at the one with the lowest energy per molecule. For 33 layers the change of work function was off by 0.5 to 0.6 eV (69 to 87%, by the functional), mostly too negative, which is about as poor as guessing one value. Only 8 of those were measured from a clean face, and there rev-vdW-DF2 was off by 0.4 eV (56%). The tilts of 22 were off by 23° (109%), mostly too large. The thicknesses of 13 were off by 18%, and the densities of 18 by 19%, both mostly too small. The energies are unchecked. A second, harder search of 55 random layers found a packing over 0.1 eV lower for 3 of them, by up to 0.3 eV (16%). It moved their changes of work function, which depend strongly on the packing, by about 0.14 eV (12%) on average, and by up to 1.6 eV. Finer k-points moved 16 layers' energies by at most 0.02 eV (0.3% on average). The layer is a perfect crystal with at most three molecules in its cell, on a flat face. So small a cell can space the heads unevenly, which overstates a layer's crowding. A real layer has disordered chains, domains and pinholes, and may rebuild the face, as thiolates do on Cu, Ag and Au by binding adatoms. The search started from the stated form of the head, with acidic protons free to move, so another form may be lower. No barrier to forming the layer, or to its falling apart, was calculated. The energies leave out the entropy that a gas loses on binding, and any solvent, so they don't by themselves say which density forms. ", "face": {"name": "bare W(110)", "made": "The slab was cut from the bulk crystal, with 4 atomic layers. The lowest 2 are held at the bulk's places. It keeps the lattice constants of r²SCAN+rVV10, and was relaxed again in each layer's own cell."}, "molecule": {"formula": "C₁₁H₅F₁₇O₂", "smiles": "OC(=O)CCC(F)(F)C(F)(F)C(F)(F)C(F)(F)C(F)(F)C(F)(F)C(F)(F)C(F)(F)F", "R": "1H,1H,2H,2H-perfluorodecyl"}, "equation": "R–COOH → RCOO* + ½ H₂", "notation": "* marks what is on the face, and a negative energy is downhill from the clean face and the gas. A tilt is from the face's normal, and the thickness runs from the clean face's highest atom to each molecule's highest, both other than H, and is averaged over the cell's molecules. The change of work function is that of the vacuum level over the face, against that under the slab.", "layers": [{"molecules_per_nm²": 3.54, "area_per_molecule_Å²": 28.3, "molecules_in_the_cell": 1, "k_points": "8×8", "energy_of_the_equation_per_molecule_eV": {"rev-vdW-DF2": -2.87, "r²SCAN+rVV10": -3.12, "optB88-vdW": -3.35, "BEEF-vdW": -2.6}, "energy_per_area_in_rev-vdW-DF2_eV_per_nm²": -10.2, "change_of_work_function_eV": {"rev-vdW-DF2": 0.57, "r²SCAN+rVV10": 0.48, "BEEF-vdW": 0.71}, "work_function_of_the_clean_slab_eV": {"rev-vdW-DF2": 5.07, "r²SCAN+rVV10": 5.01, "optB88-vdW": 5.05, "BEEF-vdW": 5.05}, "tilt_of_each_tail_degrees": [27], "thickness_Å": 14.7, "gauche_bonds_within_the_cell's_tails": 0, "each_molecule's_bonds_to_the_face_Å": ["O–W 2.14, O–W 2.16, O–W 2.18, O–W 2.18, C–W 2.20, C–W 2.75"], "packings_relaxed_with_the_potential": 232, "DFT's_other_packings_above_it_eV_per_molecule": [0.04, 0.23], "notes_on_the_results": {"doubts": ["A carboxylate has bent over, and binds through its carbon too, with two single C–O bonds. Its dipole is unlike the upright form's."]}}, {"molecules_per_nm²": 2.83, "area_per_molecule_Å²": 35.3, "molecules_in_the_cell": 1, "k_points": "6×8", "energy_of_the_equation_per_molecule_eV": {"rev-vdW-DF2": -2.83, "r²SCAN+rVV10": -3.09, "optB88-vdW": -3.29}, "energy_per_area_in_rev-vdW-DF2_eV_per_nm²": -8.0, "change_of_work_function_eV": {"rev-vdW-DF2": 0.53, "r²SCAN+rVV10": 0.44, "optB88-vdW": 0.59}, "work_function_of_the_clean_slab_eV": {"rev-vdW-DF2": 5.08, "r²SCAN+rVV10": 5.03, "optB88-vdW": 5.08, "BEEF-vdW": 5.07}, "tilt_of_each_tail_degrees": [46], "thickness_Å": 12.3, "gauche_bonds_within_the_cell's_tails": 0, "each_molecule's_bonds_to_the_face_Å": ["O–W 2.15, O–W 2.16, O–W 2.18, O–W 2.19, C–W 2.22, C–W 2.76"], "packings_relaxed_with_the_potential": 223, "DFT's_other_packings_above_it_eV_per_molecule": [0.06, 0.14, 0.28], "notes_on_the_results": {"doubts": ["A carboxylate has bent over, and binds through its carbon too, with two single C–O bonds. Its dipole is unlike the upright form's."]}}, {"molecules_per_nm²": 2.36, "area_per_molecule_Å²": 42.4, "molecules_in_the_cell": 1, "k_points": "5×8", "energy_of_the_equation_per_molecule_eV": {"rev-vdW-DF2": -2.84, "r²SCAN+rVV10": -3.15, "optB88-vdW": -3.28, "BEEF-vdW": -2.45}, "energy_per_area_in_rev-vdW-DF2_eV_per_nm²": -6.7, "change_of_work_function_eV": {"rev-vdW-DF2": -0.09, "r²SCAN+rVV10": -0.2, "optB88-vdW": -0.05, "BEEF-vdW": 0.0}, "work_function_of_the_clean_slab_eV": {"rev-vdW-DF2": 5.05, "r²SCAN+rVV10": 5.01, "optB88-vdW": 5.06, "BEEF-vdW": 5.05}, "tilt_of_each_tail_degrees": [56], "thickness_Å": 10.4, "gauche_bonds_within_the_cell's_tails": 0, "each_molecule's_bonds_to_the_face_Å": ["O–W 2.17, O–W 2.18, O–W 2.18, O–W 2.21, C–W 2.25, C–W 2.67"], "packings_relaxed_with_the_potential": 236, "DFT's_other_packings_above_it_eV_per_molecule": [0.05, 0.05, 0.07], "notes_on_the_results": {"doubts": ["A carboxylate has bent over, and binds through its carbon too, with two single C–O bonds. Its dipole is unlike the upright form's."]}}], "between_the_densities": {"molecules_per_nm²_with_the_lowest_energy_per_molecule": {"r²SCAN+rVV10": 2.36}, "one_density_is_within_0.05_eV_of_the_lowest_in_every_method": true, "energy_of_each_added_molecule_eV": {"from 2.36 to 2.83 per nm²": {"rev-vdW-DF2": -2.8, "r²SCAN+rVV10": -2.8, "optB88-vdW": -3.3}, "from 2.83 to 3.54 per nm²": {"r²SCAN+rVV10": -3.3, "optB88-vdW": -3.6}}, "note": "An added molecule's energy is a small difference between two layers, which magnifies their errors several times."}, "structure_of_one_layer": {"molecules_per_nm²": 3.54, "cell_Å": [[5.476, 0.0, 0.0], [-1.825, 5.162, 0.0], [0.0, 0.0, 42.0]], "atoms_Å": ["W 0.91 1.29 1.00 held", "W 1.83 2.58 3.24 held", "W 2.73 3.88 5.52", "W 0.00 -0.05 7.71", "W 0.00 3.87 1.00 held", "W 2.74 0.00 3.24 held", "W 3.64 1.30 5.43", "W -0.97 2.49 7.67", "W 3.65 1.29 1.00 held", "W -0.91 2.58 3.24 held", "W -0.00 3.87 5.51", "W 2.78 0.06 7.72", "W 2.74 3.87 1.00 held", "W 0.00 0.00 3.24 held", "W 0.92 1.29 5.52", "W 1.82 2.57 7.69", "O 0.37 2.79 9.31", "C 0.64 4.15 9.61", "O -0.45 5.00 9.37", "C 1.30 4.31 10.95", "C 0.45 3.67 12.07", "C 1.33 3.12 13.17", "F 2.11 4.12 13.72", "F 2.21 2.17 12.66", "C 0.51 2.43 14.30", "F -0.45 3.31 14.72", "F -0.12 1.35 13.73", "C 1.31 1.94 15.56", "F 2.27 1.07 15.13", "F 1.91 3.02 16.13", "C 0.43 1.23 16.65", "F -0.54 2.10 17.06", "F -0.16 0.14 16.09", "C 1.23 0.76 17.92", "F 2.20 -0.12 17.52", "F 1.83 1.84 18.49", "C 0.35 0.05 19.02", "F -0.62 0.92 19.43", "F -0.25 -1.04 18.46", "C 1.14 -0.42 20.28", "F 2.09 -1.32 19.91", "F 1.76 0.65 20.86", "C 0.27 -1.09 21.39", "F -0.64 -0.23 21.89", "F 1.09 -1.48 22.40", "F -0.37 -2.18 20.91", "H 1.47 5.38 11.15", "H 2.28 3.82 10.88", "H -0.13 2.82 11.67", "H -0.25 4.39 12.51"]}, "run_times": ["rev-vdW-DF2 relaxation of a molecule in VASP, with the learned potential PET-MAD-S choosing the steps, 2 runs (35 atoms): 858 to 1,319 s each on 32 vCPUs (AMD EPYC).", "single points of a molecule in VASP, in rev-vdW-DF2, optB88-vdW, BEEF-vdW (35 atoms): 770 s on 32 vCPUs (Intel Xeon).", "single points of a molecule in VASP, in r²SCAN+rVV10 (35 atoms): 726 s on 32 vCPUs (AMD EPYC).", "rev-vdW-DF2 relaxation of a molecule in VASP, with the learned potential PET-MAD-S choosing the steps (2 atoms): 160 s on 8 vCPUs (AMD EPYC).", "single points of a molecule in VASP, in rev-vdW-DF2, optB88-vdW, BEEF-vdW (2 atoms): 206 s on 8 vCPUs (AMD EPYC).", "single points of a molecule in VASP, in r²SCAN+rVV10 (2 atoms): 183 s on 8 vCPUs (AMD EPYC).", "search over packings with the learned potential PET-MAD-S and D3, 18 runs (26 to 58 atoms): 132 to 554 s each on 16 vCPUs (AMD EPYC, Intel Xeon).", "rev-vdW-DF2 relaxation in VASP, with the learned potential PET-MAD-S choosing the steps, 12 runs (16 to 50 atoms): 1,033 to 12,030 s each on 16 vCPUs (AMD EPYC, Intel Xeon).", "single points in VASP, in rev-vdW-DF2, optB88-vdW, BEEF-vdW, 6 runs (16 to 50 atoms): 2,171 to 5,154 s each on 16 vCPUs (AMD EPYC).", "single points in VASP, in r²SCAN+rVV10, 6 runs (16 to 58 atoms): 3,723 to 6,858 s each on 32 vCPUs (AMD EPYC, Intel Xeon).", "single points in VASP, in rev-vdW-DF2, with spin (50 atoms): 1,757 s on 16 vCPUs (AMD EPYC).", "rev-vdW-DF2 relaxation in VASP, with the learned potential PET-MAD-S choosing the steps, 8 runs (54 to 58 atoms): 2,839 to 12,288 s each on 32 vCPUs (AMD EPYC, Intel Xeon).", "single points in VASP, in rev-vdW-DF2, optB88-vdW, BEEF-vdW, 2 runs (54 to 58 atoms): 2,412 to 2,784 s each on 32 vCPUs (AMD EPYC, Intel Xeon).", "single points in VASP, in rev-vdW-DF2, with spin, 2 runs (54 to 58 atoms): 1,227 to 1,531 s each on 32 vCPUs (AMD EPYC, Intel Xeon)."]}